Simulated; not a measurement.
{"formula": "ScIr6Ga5", "space_group": "Immm", "property": "orbital make-up of the electronic states", "method": {"name": "r²SCAN, with Löwdin's projections of the states", "program": "our DFT code", "known_error": "In our tests on 61 crystals, our DFT code and VASP agreed within 0.05 eV on a centre and 1 point on a share nine times in ten, but another choice of orbitals often changes a share by 10 to 60% of itself, and typically moves a centre by 0.1 eV, or by 0.3 for an early metal's d and 0.7 for a metal's p."}, "notes": ["Our DFT code projects the states on free atoms' orbitals, made orthogonal by Löwdin's method, and our own script averages over energy, so counts and shares are approximate.", "A shell's centre is the mean energy of the middle 80% of its filled states, over all its element's atoms, and its marks are the means around their 10% and 90% points. Its count includes its share of the bonds, so a formally empty shell has one too.", "Energies are from the Fermi level, and states are counted down to −12 eV, or −17 for Sc 3d, Ga 4s and Ga 4p. A shell may have gaps between its marks, so its centre is a mean and needn't be a level. Weight in a distant band can pull a mark far out, and the centre too.", "Densities of states are of both spins, and are converged to about 5%, except beside narrow peaks and in dips. Those at the Fermi level are averaged over about 0.1 eV, so beside a steep edge they take in its tail.", "The rest of the states lies in shells that aren't named, such as most elements' outer s, or in no orbital, as between the atoms. Most metals' empty p shells aren't projected on, so their neighbours' counts and shares take in part of that weight.", "The d shell of Sc is wide enough to take in part of the neighbours' states, so its weight in the filled states and at the Fermi level can be too high.", "These states are calculated without spin–orbit coupling, which would split Ir 5d."], "caution": "The crystal's structure or ground state is in some doubt; see the notes after the results.", "structure": {"cell": {"a": 4.309, "b": 6.14, "c": 12.889}, "sites": [["Sc", "2a", 0, 0, 0], ["Ir", "4h", 0, 0.2362, 0.5], ["Ir", "8l", 0, 0.2566, 0.1712], ["Ga", "2d", 0.5, 0, 0.5], ["Ga", "4i", 0, 0, 0.3312], ["Ga", "4j", 0.5, 0, 0.1599]], "relaxed_in": "r²SCAN", "starting_structure": "a guess, made by putting other elements into another crystal's structure, and relaxing or resizing it with learned potentials"}, "values": {"filled_shells": {"Sc 3d": {"electrons_per_atom": 1.9, "centre_eV": -3.9, "lower_mark_eV": -7.2, "upper_mark_eV": -1.4}, "Ir 5d": {"electrons_per_atom": 8.1, "centre_eV": -3.76, "lower_mark_eV": -6.4, "upper_mark_eV": -1.9}, "Ga 4s": {"electrons_per_atom": 1.0, "centre_eV": -8.8, "lower_mark_eV": -11.2, "upper_mark_eV": -5.1}, "Ga 4p": {"electrons_per_atom": 2.2, "centre_eV": -5.45, "lower_mark_eV": -9.5, "upper_mark_eV": -2.3}}, "states_at_the_fermi_level_per_eV_per_atom": 0.28, "mean_states_per_eV_per_atom_in_ranges_from_the_fermi_level": {"−1.5 to 0 eV": 0.18, "−0.3 to 0 eV": 0.18, "0 to 0.3 eV": 0.61, "0 to 1.5 eV": 0.52}, "shares_at_the_fermi_level_percent": {"Ir 5d": 73, "Ga 4p": 13, "Sc 3d": 5, "Ga 4s": 2, "the rest": 6}, "states_at_the_fermi_level_per_eV_per_atom_of_its_element": {"Sc 3d": 0.18, "Ir 5d": 0.41, "Ga 4s": 0.016, "Ga 4p": 0.09}}, "ground_state": {"method": "r²SCAN", "program": "our DFT code", "energy_above_hull_meV_per_atom": 4, "magnetic_order": "none"}, "notes_on_the_results": {"notes": ["Within 1.5 eV of the Fermi level the density of states, per eV and atom and averaged over about 0.1 eV, is highest (0.84) at +0.30 eV. It stays above half of that from +0.08 to +0.93 eV. Within 1.5 eV of the Fermi level it is lowest (0.13) at −0.40 eV.", "The remaining notes are on the crystal's structure and ground state.", "Learned potentials relaxed some other structures of this formula and put them higher, and DFT didn't calculate them, so one may still be lower."]}, "run_times": {"this_property": ["Our DFT code, r²SCAN single point with density of states (12 atoms, 9×9×9 k-mesh, 16×16×16 k-mesh for the density of states): 94 s on 16 vCPUs (Intel Xeon)."]}}